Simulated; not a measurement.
{"formula": "CsAg2Br3", "space_group": "Cmcm", "property": "band gap", "method": {"name": "HSE06, without phonons or spin–orbit coupling, but for the values that name the coupling", "program": "dft", "known_error": "In our tests on 80 compounds of Cu or Ag, HSE06 missed the measured gap by 0.35 eV on average, and was usually too narrow."}, "structure": {"cell": {"a": 10.456, "b": 12.946, "c": 5.803}, "sites": [["Cs", "4c", 0, 0.1986, 0.25], ["Ag", "8e", 0.322, 0, 0], ["Br", "4c", 0, 0.6171, 0.25], ["Br", "8g", 0.2013, 0.8594, 0.25]], "relaxed_in": "r²SCAN+rVV10", "starting_structure": "a guess, made by putting other elements into another crystal's structure, and relaxing or resizing it with learned potentials"}, "values": {"band_gap_eV": 3.31, "gap_type": "direct", "valence_top_at": "Γ", "conduction_bottom_at": "Γ", "least_direct_gap_eV": 3.31, "band_gap_with_spin_orbit_eV": 3.24}, "ground_state": {"method": "r²SCAN+rVV10", "program": "dft", "energy_above_hull_meV_per_atom": 21, "band_gap_eV": 2.51, "magnetic_order": "none"}, "notes_on_the_results": {"notes": ["The gap with spin–orbit coupling is HSE06's, less the 0.07 eV that the coupling takes from the gap in r²SCAN on this structure."]}, "run_times": {"this_property": ["HSE06 single point with band energies (12 atoms, 36 k-points, bands at 6 k-points): 37 s on 16 vCPUs (Intel Xeon).", "r²SCAN single point, 2 runs (12 atoms): 10 s (32 k-points) and 22 s (120 k-points) on 4 vCPUs (Intel Xeon).", "r²SCAN single point with band energies, 2 runs (12 atoms, 32 k-points): 12 s (bands at 4 k-points) and 22 s (bands at 33 k-points) on 4 vCPUs (Intel Xeon).", "r²SCAN+SOC single point with band energies (12 atoms, 32 k-points, with a search for the band edges over many further k-points): 16 s on 16 vCPUs (Intel Xeon).", "Together these used 19 vCPU-minutes.", "Of these, the runs added for a study of the band edges with spin–orbit coupling (methods run: r²SCAN, r²SCAN+SOC) used 8.7 vCPU-minutes.", "A calculation may also rest on runs that weren't added for it."]}}